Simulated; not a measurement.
{"film": "amorphous In–Ga oxide (In:Ga = 1:2)", "defect": "one H in an oxygen vacancy", "series": "Single H atoms in oxygen vacancies in amorphous In–Ga oxide (In:Ga = 1:2), from site to site", "method": "Plane-wave PAW DFT in our DFT code, at the one k-point (¼, ¼, ¼) and at the film's own fixed lattice. r²SCAN found the structures, with the middle of a smooth cutoff at 330 eV in the searches and then at 540 eV. HSE06, DD-PBE0 and HISS are single points at those structures, at 510 eV. DD-PBE0 has 1/ε∞ = 0.284 of exact exchange, by the film's calculated ε∞, and HISS is a double range-separated hybrid. An even number of electrons was relaxed without spin, and then tested for a lower magnetic state in r²SCAN, but in the hybrids only at saddles with a narrow gap. \"HSE06, relaxed\" is no single point, but has each structure converged again in HSE06. At each charge DFT relaxed starting structures about the site, and for a full shell that stayed there a learned potential proposed more. The lowest form at the site was taken, which needn't be the lowest in the cell. Where hops were searched, it then settled, step by step, into any lower minimum that it reaches with its electrons kept, either over less than 0.2 eV or, if that minimum is no hop away, by a way no higher than its lowest hop. Values are for the settled form unless they say otherwise. Only forms with the H on metal were searched, and a hydroxyl beside trapped electrons may lie lower. Further electrons count as the defect's if a metal within 4.2 Å of the H has a good share of them, so their trap may be a new bond beside it. Some starts at −1 moved metals or an O by 1 to 3 Å to make room for one, and how fast such a form arises is unknown. The learned potential followed up only the first round of those starts, and only where that gave a new or lower form. A hop moves an O or H by over 1.5 Å to another site, or changes what an H is bonded to. It keeps any trapped electrons at every minimum and saddle on its way, and in r²SCAN has a barrier back of at least 0.15 eV. Its barrier is r²SCAN's highest saddle over the start, with no zero-point energy or correction for images. Where it has several, those within 0.1 eV of that one were tested too, and some lower ones, as where its prefactor is large. Its rate adds the waiting time over any of them that lengthens the wait by a quarter or more in some method. An untested one may still be the slowest. A rate is along that one way, and counts no time in any minimum but the start. A hop's end may fall further. A single hop may be undone, so these aren't the activation energies of diffusion. Climbing-image nudged elastic bands (NEBs) ran towards the likeliest neighbouring minima. A saddle was sought at each hump, and any that converged was relaxed down both sides, until saddles, or NEBs with no hump, joined the two ends, or a few rounds had run. The lowest hops found are given, with each sort of end in turn. Rates are from harmonic transition-state theory with quantum modes and no thermal expansion, times Skodje and Truhlar's tunnelling factor for a parabolic barrier. A prefactor is one saddle's rate divided by exp(−barrier/kT), so it includes the zero-point energy, which the barrier leaves out. Every method's rate has r²SCAN's prefactor, in which any other mode within 15 cm⁻¹ of zero counts as 15. The modes are the whole cell's, at the lower cutoff. Structures and charges are r²SCAN's. In, Ga and Zn count as bonded to O within 2.65, 2.35 and 2.5 Å, and to H within 2.45, 2.2 and 2.25. A bond to O is broken or made if it passes that by 0.15 Å on both sides. Coordinates are in Å from the O, the vacant site, the H or the middle of two H.", "film's_making": "The film is modelled by 8 cubic, periodic and stoichiometric cells of 180 atoms, with no surface and no hydrogen of their own. A learned potential cooled each from a melt, at 10 K/ps from 1,900 to 700 K, at no pressure. r²SCAN relaxed the cells to zero pressure, though a cube keeps a shear stress of about 1 GPa, and aged them: it put a vacancy (neutral, and +2) or a proton at each O, or a hydride beside each metal atom, relaxed, undid that and relaxed again, and kept any form that was over 0.04 eV lower with no O–O or metal–metal bond. A wider search can still find lower ones. A sputtered or ALD film isn't made so, and its structure may differ.", "known_errors": "At 34 sites r²SCAN's search was repeated with twice the effort and another seed. Of their 50 lowest barriers, 37 stayed within 0.05 eV. The rest moved by a median of 24%, and three several-fold, mostly as the defect began in another form. At the full cutoff and with opposite finite differences, 12 hops' r²SCAN prefactors moved by 0.08 of a decade (root mean square; 20%), but the harmonic approximation itself wasn't tested. Converged again in cells eight times as large, in r²SCAN at the lower cutoff, 61 barriers moved by 0.10 eV (root mean square; 12% of their mean), and most where the defect rearranges the film widely. Nine more had saddles whose filled level lay over r²SCAN's conduction edge or within 0.3 eV of it, and at least four of those ionised. Even with their electrons kept at the defect, the nine fell by 25% on average (17% in HSE06 at those structures), and two by over 75%. At the same structures, 31 r²SCAN barriers differed in VASP by 0.05 eV (root mean square; 6%). Against the RPA at the same structures, 36 barriers of defects with H were on average 12% lower in r²SCAN, and 7 to 8% in HSE06 and DD-PBE0, while HISS's scattered by 12%. For 24 of bare vacancies, the root mean square difference was 5% in HSE06 and DD-PBE0, 10% in r²SCAN and 14% in HISS.", "lab_check": "We found no measured barrier or rate that is known to be this defect's, so these values are unchecked. Models of films' anneals and transistors' drift that were built on like calculations have missed their tests against measurements.", "cell": {"atoms": "In24 Ga48 O108", "side_Å": 13.1, "film's_density_g/cm³": 5.82}, "site": "cell 4, site 116 (InGa2), an O that was chosen at random, apart from its cell's others", "charges": [{"charge": "+1", "start": {"vacant_O_site_in_the_perfect_film": {"its_metals_(and_how_many_O_each_has)": "Ga at 1.84 Å (4 O), Ga at 1.99 Å (5 O), In at 2.09 Å (5 O)", "Bader_charge_e": -1.31, "electron's_potential_energy_over_the_mean_at_O_eV": -0.02}, "hydrogen_is": "H on metal", "hydrogen": [{"nearest_O_Å": 2.704, "its_metals": "Ga at 1.66 Å (3 O), In at 1.95 Å (4 O)", "Bader_charge_e": -0.45}]}, "search": "36 relaxations at neighbouring places, 22 NEBs and 25 saddles", "hops": [{"hop": "from H on metal to a hydroxyl", "saddles_on_the_way": 1, "H_moves_Å": [2.18], "film's_change": {"furthest_move": "O by 0.50 Å"}, "saddle": {"its_unstable_mode_moves_most": "H", "hydrogen": [{"nearest_O_Å": 1.42, "next_O_Å": 2.68, "between_those_O_Å": 3.01, "nearest_O's_metals": "Ga at 1.87 Å (4 O), In at 2.11 Å (5 O), In at 2.33 Å (6 O)", "its_metals": "Ga at 2.04 Å (3 O), In at 2.09 Å (4 O)", "Bader_charge_e": -0.04}], "atoms_within_3.5_Å_of_the_moving_H_xyz": "H 0.00 0.00 0.00; O -0.06 -1.24 0.69; Ga 1.14 1.68 0.14; In -0.60 0.46 -1.95; Ga 0.56 -0.42 2.25; O 1.79 0.85 1.80; In 0.93 -2.42 -0.74; O -2.61 -1.08 -0.05; O -0.77 -1.87 -2.04; O -1.05 0.01 2.93; O 2.80 -1.41 0.09; O 2.65 1.59 -0.94; In -2.04 -1.76 1.81; O 2.01 -0.23 -2.68; O -2.58 1.01 -2.08; O 0.56 2.11 -2.70", "imaginary_wavenumber_cm⁻¹": 1265}, "end": {"hydrogen_is": "a hydroxyl", "hydrogen": [{"nearest_O_Å": 1.02, "next_O_Å": 1.55, "between_those_O_Å": 2.46, "nearest_O's_metals": "Ga at 1.91 Å (4 O), In at 2.15 Å (5 O), In at 2.38 Å (6 O)", "Bader_charge_e": 0.63}], "trapped_electrons": {"of_the_highest_filled_level": "In with 3 O has 21% (and gains 0.65 e), Ga with 3 O has 20% (and gains 0.54 e)", "closest_of_those_metals": "In–Ga at 2.69 Å, against 3.33 in the perfect film"}}, "end_over_the_start_eV": {"r²SCAN": 0.01, "HSE06": -0.03, "DD-PBE0": 0.01, "HISS": 0.16, "HSE06, relaxed": -0.04}, "barrier_eV": {"r²SCAN": 1.1, "HSE06": 1.12, "DD-PBE0": 1.17, "HISS": 1.34, "HSE06, relaxed": 1.13}, "barrier's_range_across_methods": {"eV": 0.24, "percent_of_their_mean": 20}, "zero-point_change_eV": -0.09, "rates": {"100 °C": {"prefactor_THz": 370.0, "log10_of_the_rate_per_second": {"r²SCAN": -0.3, "HSE06": -0.6, "DD-PBE0": -1.3, "HISS": -3.5, "HSE06, relaxed": -0.6}, "range_in_decades": 3.2, "H's_rate_over_D's": 3.9}, "250 °C": {"prefactor_THz": 110.0, "log10_of_the_rate_per_second": {"r²SCAN": 3.4, "HSE06": 3.2, "DD-PBE0": 2.8, "HISS": 1.1, "HSE06, relaxed": 3.2}, "range_in_decades": 2.3, "H's_rate_over_D's": 2.2}, "400 °C": {"prefactor_THz": 71.0, "log10_of_the_rate_per_second": {"r²SCAN": 5.6, "HSE06": 5.4, "DD-PBE0": 5.1, "HISS": 3.8, "HSE06, relaxed": 5.4}, "range_in_decades": 1.8, "H's_rate_over_D's": 1.8}}}, {"hop": "from H on metal to a hydroxyl", "saddles_on_the_way": 1, "H_moves_Å": [2.41], "film's_change": {"furthest_move": "O by 0.80 Å", "move_over_0.5_Å": "1 O, 2 In and 1 Ga", "bonds_broken": "2 In–O", "bonds_made": "1 In–O and 2 Ga–O"}, "saddle": {"its_unstable_mode_moves_most": "H", "hydrogen": [{"nearest_O_Å": 1.567, "its_metals": "In at 1.83 Å (3 O)", "Bader_charge_e": 0.02}], "atoms_within_3.5_Å_of_the_moving_H_xyz": "H 0.00 0.00 0.00; O -1.28 -0.81 0.40; In 0.58 0.98 -1.44; O 1.08 -1.57 1.52; O 0.31 -2.00 -1.65; O -1.51 1.38 -1.67; In -2.82 0.41 -0.35; In 1.98 -2.15 -0.33; In -0.92 -1.88 2.20; In -1.66 -2.51 -0.92; Ga 1.75 -0.27 2.61", "imaginary_wavenumber_cm⁻¹": 1003}, "end": {"hydrogen_is": "a hydroxyl", "hydrogen": [{"nearest_O_Å": 0.973, "next_O_Å": 1.92, "between_those_O_Å": 2.56, "nearest_O's_metals": "In at 2.11 Å (6 O), In at 2.24 Å (6 O), In at 2.25 Å (6 O)", "Bader_charge_e": 0.6}], "trapped_electrons": {"of_the_highest_filled_level": "In with 3 O has 21% (and gains 0.70 e), Ga with 3 O has 18% (and gains 0.51 e)", "closest_of_those_metals": "In–Ga at 2.68 Å, against 3.33 in the perfect film"}}, "end_over_the_start_eV": {"r²SCAN": -0.45, "HSE06": -0.46, "DD-PBE0": -0.43, "HISS": -0.3, "HSE06, relaxed": -0.46}, "barrier_eV": {"r²SCAN": 1.13, "HSE06": 1.18, "DD-PBE0": 1.22, "HISS": 1.37, "HSE06, relaxed": 1.15}, "barrier's_range_across_methods": {"eV": 0.24, "percent_of_their_mean": 20}, "zero-point_change_eV": -0.09, "rates": {"100 °C": {"prefactor_THz": 790.0, "log10_of_the_rate_per_second": {"r²SCAN": -0.4, "HSE06": -1.0, "DD-PBE0": -1.5, "HISS": -3.6, "HSE06, relaxed": -0.6}, "range_in_decades": 3.3, "H's_rate_over_D's": 2.7}, "250 °C": {"prefactor_THz": 350.0, "log10_of_the_rate_per_second": {"r²SCAN": 3.7, "HSE06": 3.2, "DD-PBE0": 2.8, "HISS": 1.3, "HSE06, relaxed": 3.5}, "range_in_decades": 2.3, "H's_rate_over_D's": 1.9}, "400 °C": {"prefactor_THz": 250.0, "log10_of_the_rate_per_second": {"r²SCAN": 5.9, "HSE06": 5.6, "DD-PBE0": 5.3, "HISS": 4.1, "HSE06, relaxed": 5.8}, "range_in_decades": 1.8, "H's_rate_over_D's": 1.7}}}, {"hop": "from H on metal to a hydroxyl", "saddles_on_the_way": 2, "H_moves_Å": [3.09], "film's_change": {"furthest_move": "In by 1.28 Å", "move_over_0.5_Å": "1 In and 1 Ga", "bonds_broken": "2 In–O and 1 Ga–O", "bonds_made": "1 In–O and 2 Ga–O"}, "saddle": {"its_unstable_mode_moves_most": "H", "hydrogen": [{"nearest_O_Å": 1.581, "its_metals": "Ga at 1.81 Å (3 O), In at 1.90 Å (4 O)", "Bader_charge_e": -0.16}], "atoms_within_3.5_Å_of_the_moving_H_xyz": "H 0.00 0.00 0.00; O 0.43 0.78 -1.30; Ga 0.99 0.40 1.45; In -1.23 -1.43 0.28; O 2.47 0.20 0.38; O 1.85 -1.62 -1.39; Ga -0.57 2.25 -1.65; Ga 1.70 0.03 -2.34; O -1.46 2.52 -0.02; O -2.85 -0.55 -0.67; O 0.56 2.02 2.13; O -0.39 -2.79 1.90; O 1.46 -0.62 3.01; O -1.23 -1.35 -2.92", "imaginary_wavenumber_cm⁻¹": 932}, "end": {"hydrogen_is": "a hydroxyl", "hydrogen": [{"nearest_O_Å": 1.007, "next_O_Å": 1.65, "between_those_O_Å": 2.63, "nearest_O's_metals": "Ga at 1.86 Å (4 O), Ga at 1.89 Å (4 O)", "Bader_charge_e": 0.63}], "trapped_electrons": {"in_a_bond_whose_level_is_mixed_with_r²SCAN's_highest_valence_state,_or_lies_under_it": "In with 4 O (and gains 0.72 e), Ga with 3 O (and gains 0.49 e)", "closest_of_those_metals": "In–Ga at 2.69 Å, against 3.33 in the perfect film"}}, "end_over_the_start_eV": {"r²SCAN": -0.43, "HSE06": -0.46, "DD-PBE0": -0.41, "HISS": -0.18, "HSE06, relaxed": -0.46}, "barrier_eV": {"r²SCAN": 1.25, "HSE06": 1.4, "DD-PBE0": 1.49, "HISS": 1.8, "HSE06, relaxed": 1.36}, "barrier's_range_across_methods": {"eV": 0.55, "percent_of_their_mean": 38}, "zero-point_change_eV": -0.13, "rates": {"100 °C": {"prefactor_THz": 970.0, "log10_of_the_rate_per_second": {"r²SCAN": -1.9, "HSE06": -3.9, "DD-PBE0": -5.1, "HISS": -9.3, "HSE06, relaxed": -3.3}, "range_in_decades": 7.4, "H's_rate_over_D's": 2.4}, "250 °C": {"prefactor_THz": 360.0, "log10_of_the_rate_per_second": {"r²SCAN": 2.5, "HSE06": 1.1, "DD-PBE0": 0.2, "HISS": -2.8, "HSE06, relaxed": 1.5}, "range_in_decades": 5.3, "H's_rate_over_D's": 1.8}, "400 °C": {"prefactor_THz": 240.0, "log10_of_the_rate_per_second": {"r²SCAN": 5.0, "HSE06": 3.9, "DD-PBE0": 3.2, "HISS": 0.9, "HSE06, relaxed": 4.2}, "range_in_decades": 4.1, "H's_rate_over_D's": 1.6}}}]}], "note_on_the_runs": "A run of rough relaxations has up to four, with the time of all and the steps of the longest.", "run_times": ["rough r²SCAN relaxations of a search, in our DFT code, 9 runs (180 atoms): 344 to 511 s each on 8 vCPUs (AMD EPYC).", "rough r²SCAN bands, with their saddles and descents, in our DFT code, 22 runs (180 atoms): 150 to 1,921 s each on 8 vCPUs (AMD EPYC, Intel Xeon).", "r²SCAN saddle search and single point, in our DFT code, 3 runs (180 atoms): 295 to 664 s each on 8 vCPUs (AMD EPYC, Intel Xeon).", "single points in HSE06, DD-PBE0, HISS, with the search for lower states, in our DFT code, 5 runs (180 atoms): 745 to 1,955 s each on 16 vCPUs (AMD EPYC, Intel Xeon).", "HSE06 saddle search and single point, in our DFT code, 3 runs (180 atoms): 1,924 to 2,437 s each on 16 vCPUs (Intel Xeon).", "r²SCAN relaxation and single point, in our DFT code, 3 runs (180 atoms): 212 to 1,336 s each on 8 vCPUs (AMD EPYC, Intel Xeon).", "HSE06 relaxation and single point, in our DFT code, 2 runs (180 atoms): 598 to 1,346 s each on 16 vCPUs (Intel Xeon).", "the whole cell's rough r²SCAN force constants, by finite differences, in our DFT code, 4 runs (180 atoms): 12,989 to 16,309 s each on 4 vCPUs (AMD EPYC).", "single points in HSE06, DD-PBE0, HISS, with the search for lower states, in our DFT code (180 atoms): 44 s on one H100.", "HSE06 relaxation and single point, in our DFT code (180 atoms): 25 s on one H100."]}